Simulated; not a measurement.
{"formula": "InSAt", "space_group": "P2_1/c", "property": "orbital make-up of the electronic states", "method": {"name": "r²SCAN+rVV10, with Löwdin's projections of the states", "program": "our DFT code", "known_error": "In our tests on 61 crystals, our DFT code and VASP agreed within 0.05 eV on a centre and 1 point on a share nine times in ten, but another choice of orbitals often changes a share by 10 to 60% of itself, and typically moves a centre by 0.1 eV, or by 0.3 for an early metal's d and 0.7 for a metal's p."}, "notes": ["Our DFT code projects the states on free atoms' orbitals, made orthogonal by Löwdin's method, and our own script averages over energy, so counts and shares are approximate.", "A shell's centre is the mean energy of the middle 80% of its filled states, over all its element's atoms, and its marks are the means around their 10% and 90% points. Its count includes its share of the bonds, so a formally empty shell has one too.", "Energies are from the valence-band top, and states are counted down to −17 eV. A shell may have gaps between its marks, so its centre is a mean and needn't be a level. Weight in a distant band can pull a mark far out, and the centre too.", "The shares of the highest filled and the lowest empty state are means over any states that are degenerate with them. Those within 0.3 eV can differ, since a flatter band nearby can outweigh that state.", "The rest of the states lies in shells that aren't named, such as most elements' outer s, or in no orbital, as between the atoms.", "These states are calculated without spin–orbit coupling, which would split At 6p and In 5p.", "The remaining notes are on the crystal's structure and ground state.", "Nearly all the compounds of At from which the hull is built are copies of like elements' compounds, so a missing competing phase is likelier than usual.", "Spin–orbit coupling, left out unless a result names it, is strong in At. In our r²SCAN tests it raised four astatides' formation energies by 0.2 eV per At atom, lowered KAtF₄'s by as much, and narrowed the astatides' gaps by up to 0.9 eV.", "The gap in r²SCAN+rVV10 is typically 20 to 30% too narrow, by our tests.", "With spin–orbit coupling a gap in r²SCAN+rVV10 is usually too narrow, so it needn't be nearer the real one than the gap without."], "structure": {"cell": {"a": 8.438, "b": 7.199, "c": 7.638, "beta": 118.55}, "sites": [["In", "4e", 0.0614, 0.188, 0.3942], ["S", "4e", 0.1306, 0.6543, 0.9289], ["At", "4e", 0.3613, 0.1056, 0.1545]], "relaxed_in": "r²SCAN+rVV10", "starting_structure": "a guess, made by putting other elements into another crystal's structure, with its cell estimated from like compounds, by learned potentials and a fit to DFT's volumes"}, "values": {"filled_shells": {"In 5s": {"electrons_per_atom": 1.0, "centre_eV": -5.96, "lower_mark_eV": -12.3, "upper_mark_eV": -3.7}, "In 5p": {"electrons_per_atom": 1.5, "centre_eV": null, "lower_mark_eV": null, "upper_mark_eV": -1.5}, "S 3p": {"electrons_per_atom": 4.6, "centre_eV": -2.78, "lower_mark_eV": -5.4, "upper_mark_eV": -1.1}, "At 6p": {"electrons_per_atom": 5.2, "centre_eV": -1.26, "lower_mark_eV": -3.3, "upper_mark_eV": -0.2}}, "shares_within_0.3_eV_of_the_valence_band_top_percent": {"At 6p": 88, "S 3p": 9, "In 5p": 2, "the rest": 1}, "shares_within_0.3_eV_of_the_conduction_band_bottom_percent": {"In 5s": 46, "S 3p": 20, "At 6p": 19, "In 5p": 2, "the rest": 14}, "shares_of_the_highest_filled_state_percent": {"At 6p": 82, "S 3p": 14, "In 5p": 2, "the rest": 2}, "shares_of_the_lowest_empty_state_percent": {"In 5s": 49, "S 3p": 18, "At 6p": 17, "In 5p": 1, "the rest": 15}}, "ground_state": {"method": "r²SCAN+rVV10", "program": "our DFT code", "energy_above_hull_meV_per_atom": 27, "magnetic_order": "none"}, "notes_on_the_results": {"notes": ["Part of In 5p lies far down, among the s bands, which pull its lower mark down to −13.5 eV, and can pull its centre too, which comes out at −5.35 eV, so neither is given as a value."]}, "run_times": {"this_property": ["Our DFT code, r²SCAN+rVV10 single point with density of states (12 atoms, 4×4×4 k-mesh, 8×8×8 k-mesh for the density of states): 68 s on 16 vCPUs (Intel Xeon)."]}}